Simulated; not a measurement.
{"material": "amorphous Si₉₁Ta₉ oxide", "family": "silicate, aluminate and oxynitride glasses", "design": {"Al": 0, "Mg": 0, "Sr": 0, "La": 0, "Y": 0, "Sc": 0, "Ta": 9, "Ti": 0, "nitrogen": 0}, "nominal_atomic_percent": {"Si": 29.89, "Ta": 2.96, "O": 67.16}, "method": "One small cell of this glass, which a learned potential quenched from the melt. r²SCAN in the DFT code relaxed the atoms without spin, in a cell whose volume the potential had set, and HSE06 was run on the result. A gap lies between a cell's highest filled and lowest empty levels at Γ, so tail and defect states count. The formation energy is from the elements' crystals and O₂ and N₂ molecules, with no correction. The quench is many orders of magnitude faster than any real melt's, and the glass has no hydrogen or pores, so a deposited film may be denser or lighter. This composition may crystallise or unmix when it is really melted.", "check_against_measurements": "None of these values has been checked against measurements.", "atoms_in_the_cell": {"O": 53, "Si": 24, "Ta": 2}, "shows_crystalline_order": false, "formation_energy_ev_per_atom": -2.916, "r2scan_gap_ev": 4.5, "hse06_gap_ev": 5.718, "relaxation": {"converged": true, "steps": 8, "energy_change_ev": -0.11, "largest_force_left_ev_per_angstrom": 0.04}, "structure_from_the_learned_potential": {"cubic_cell_side_angstrom": 10.694, "positions_angstrom": {"O": [[2.619, 1.47, 0.289], [0.377, 2.41, 0.715], [7.534, 7.023, 2.301], [2.612, 4.36, 10.677], [6.099, 9.423, 9.62], [7.896, 8.077, 8.228], [5.579, 7.426, 5.035], [8.323, 7.721, 0.031], [4.447, 9.756, 5.12], [10.003, 6.321, 1.442], [3.857, 10.488, 9.442], [1.885, 8.523, 7.902], [9.143, 5.916, 8.916], [5.789, 5.473, 3.145], [1.034, 4.382, 2.246], [2.497, 1.723, 8.399], [3.534, 1.605, 5.94], [10.426, 3.756, 7.992], [9.198, 1.652, 6.779], [10.17, 5.859, 3.917], [7.959, 0.022, 8.421], [9.274, 0.404, 0.792], [2.556, 6.501, 6.546], [10.018, 1.394, 9.195], [7.082, 4.833, 0.861], [3.012, 3.91, 6.972], [1.286, 10.323, 9.629], [10.178, 0.51, 3.348], [9.767, 3.826, 5.467], [10.536, 6.016, 6.703], [5.422, 0.707, 0.691], [10.436, 10.118, 7.516], [4.035, 5.265, 4.865], [0.948, 10.199, 1.778], [4.28, 9.023, 0.923], [4.958, 1.021, 3.241], [3.395, 6.499, 9.02], [6.755, 2.536, 2.058], [9.049, 4.003, 2.397], [9.342, 8.85, 2.191], [2.118, 1.694, 3.068], [2.564, 6.906, 0.672], [5.23, 6.629, 0.838], [1.945, 10.269, 4.294], [1.479, 4.744, 5.043], [6.401, 9.49, 6.775], [4.107, 2.957, 1.757], [4.389, 8.145, 7.285], [1.027, 2.21, 6.312], [8.53, 2.807, 0.102], [3.882, 7.288, 2.978], [10.367, 8.245, 9.289], [0.976, 5.756, 9.251]], "Si": [[9.776, 1.776, 0.031], [2.524, 0.664, 9.617], [2.499, 2.373, 6.952], [10.283, 5.08, 2.467], [7.864, 3.512, 1.389], [1.118, 0.405, 3.159], [10.638, 5.191, 5.289], [4.949, 10.079, 10.555], [9.996, 10.283, 1.959], [10.259, 2.839, 6.637], [3.043, 7.432, 7.746], [2.805, 5.086, 5.863], [3.937, 7.488, 1.342], [10.486, 5.355, 8.223], [2.362, 5.855, 10.109], [7.013, 9.427, 8.282], [5.237, 8.667, 6.034], [4.804, 6.406, 4.022], [6.41, 5.988, 1.741], [5.293, 1.854, 1.854], [0.657, 9.287, 8.578], [8.857, 7.475, 1.518], [9.382, 0.581, 7.974], [8.942, 7.478, 9.276]], "Ta": [[3.595, 0.541, 4.423], [2.164, 3.046, 1.297]]}}, "structure_relaxed_by_dft": {"cubic_cell_side_angstrom": 10.694, "positions_angstrom": {"O": [[2.649, 1.553, 0.182], [0.373, 2.378, 0.768], [7.55, 6.999, 2.355], [2.575, 4.375, 10.676], [6.113, 9.404, 9.626], [7.946, 8.087, 8.254], [5.488, 7.404, 5.075], [8.296, 7.704, 0.076], [4.496, 9.801, 5.168], [9.993, 6.277, 1.442], [3.872, 10.476, 9.416], [1.825, 8.474, 7.938], [9.173, 5.926, 8.97], [5.766, 5.484, 3.152], [1.04, 4.366, 2.262], [2.531, 1.681, 8.296], [3.513, 1.709, 5.83], [10.462, 3.782, 7.99], [9.187, 1.669, 6.803], [10.128, 5.857, 3.918], [7.931, 0.046, 8.418], [9.301, 0.354, 0.805], [2.559, 6.528, 6.513], [10.013, 1.401, 9.221], [7.081, 4.821, 0.893], [2.974, 3.946, 6.967], [1.297, 10.361, 9.61], [10.242, 0.459, 3.345], [9.716, 3.851, 5.495], [10.509, 6.047, 6.713], [5.427, 0.735, 0.64], [10.403, 10.115, 7.549], [3.961, 5.242, 4.803], [0.993, 10.142, 1.763], [4.285, 9.052, 0.92], [4.927, 1.006, 3.179], [3.428, 6.478, 8.994], [6.747, 2.526, 2.069], [9.057, 3.967, 2.407], [9.399, 8.802, 2.226], [2.151, 1.654, 3.013], [2.597, 6.924, 0.641], [5.269, 6.664, 0.854], [2.008, 10.241, 4.258], [1.419, 4.747, 5.06], [6.435, 9.422, 6.785], [4.104, 2.963, 1.72], [4.335, 8.221, 7.321], [0.998, 2.227, 6.279], [8.521, 2.769, 0.137], [3.883, 7.312, 2.962], [10.362, 8.28, 9.397], [1.014, 5.802, 9.211]], "Si": [[9.771, 1.746, 0.074], [2.547, 0.68, 9.557], [2.48, 2.407, 6.892], [10.28, 5.053, 2.485], [7.862, 3.501, 1.409], [1.168, 0.355, 3.121], [10.583, 5.212, 5.308], [4.96, 10.086, 10.538], [10.045, 10.233, 1.964], [10.241, 2.863, 6.648], [3.02, 7.425, 7.747], [2.763, 5.101, 5.843], [3.962, 7.509, 1.33], [10.493, 5.381, 8.226], [2.385, 5.867, 10.091], [7.034, 9.413, 8.294], [5.221, 8.657, 6.065], [4.76, 6.397, 4.013], [6.421, 5.992, 1.766], [5.29, 1.858, 1.821], [0.632, 9.296, 8.608], [8.868, 7.444, 1.555], [9.366, 0.595, 7.99], [8.954, 7.481, 9.335]], "Ta": [[3.622, 0.538, 4.41], [2.167, 3.036, 1.295]]}}, "run_times": ["a learned potential's quench at 7 K/ps in LAMMPS, 4 melts to a run, 4 runs (399 to 402 atoms): 3,241 to 3,907 s each on 4 vCPUs (AMD EPYC).", "a learned potential's quench of 6 small cells in LAMMPS (79 atoms): 209 s on 4 vCPUs (AMD EPYC).", "r²SCAN relaxation, 6 runs (79 to 80 atoms): 22 to 82 s each on 16 vCPUs (AMD EPYC, Intel Xeon).", "r²SCAN single point, 6 runs (79 to 80 atoms): 5 to 14 s each on 16 vCPUs (AMD EPYC, Intel Xeon).", "HSE06 single point, 6 runs (79 to 80 atoms): 13 to 33 s each on 16 vCPUs (AMD EPYC, Intel Xeon)."]}